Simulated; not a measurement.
{"formula": "Rb2CmNb2O7", "space_group": "Cmcm", "property": "Bader charges", "method": {"name": "r²SCAN, with Bader's analysis of the density", "program": "our DFT code", "known_error": "In our tests on over 100 crystals, our DFT code's and VASP's mean charges of an element differed by 0.01 e in the median, and by about 0.3 e at most, in perchlorates, where our DFT code's match a calculation with all the electrons."}, "notes": ["Sites are numbered by element in the order of the structure's list, and are given only where an element's atoms differ by 0.05 e or more.", "A Bader charge is not an oxidation state: in a salt it's usually smaller, and in an alloy it also counts how the atoms share the space.", "Our own script averages the atoms' charges, and gives any maximum of the density on a bond between two like atoms of a non-metal or metalloid to those atoms.", "Electrons between the atoms, as in an electride, count as an atom's unless the density has a maximum there.", "The values leave out spin–orbit coupling.", "The remaining notes are on the crystal's structure and ground state.", "Nearly all the compounds of Cm from which the hull is built are copies of like elements' compounds, so a missing competing phase is likelier than usual.", "Without a U, r²SCAN can turn an insulating oxide or halide with moments into a metal.", "r²SCAN can choose the wrong magnetic order in a metal."], "values": {"mean_charges_e": {"Rb": 0.85, "Cm": 2.14, "Nb": 2.66, "O": -1.31}, "charges_of_unlike_sites_e": {"O1": -1.36, "O2": -1.3, "O3": -1.34, "O4": -1.25}, "mean_basin_volumes_Å3": {"Rb": 24.3, "Cm": 16.8, "Nb": 9.6, "O": 13.6}}, "structure": {"cell": {"a": 22.467, "b": 5.669, "c": 5.647}, "sites": [["Rb", "8g", 0.193, 0.226, 0.25], ["Cm", "4c", 0, 0.2461, 0.25], ["Nb", "8g", 0.0925, 0.75, 0.25], ["O", "4c", 0, 0.8276, 0.25], ["O", "8e", 0.0913, 0, 0], ["O", "8e", 0.4326, 0, 0], ["O", "8g", 0.174, 0.7092, 0.25]], "relaxed_in": "r²SCAN", "starting_structure": "a guess, made by putting other elements into another crystal's structure, with its cell estimated from like compounds, by learned potentials and a fit to DFT's volumes"}, "ground_state": {"method": "r²SCAN", "program": "our DFT code", "energy_above_hull_meV_per_atom": 2, "magnetic_order": "antiferromagnetic"}, "notes_on_the_results": {"notes": ["The remaining notes are on the crystal's structure and ground state.", "The ground state's Fermi level lies about 1.2 eV above a gap of about 2.4 eV, with 4 electrons between them for every 48 atoms."]}, "run_times": {"this_property": ["Our DFT code, r²SCAN single point with Bader charges (48 atoms, 144 k-points, spin-polarised): 18 min on 16 vCPUs (Intel Xeon)."]}}